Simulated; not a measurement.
{"formula": "Ba4Pd3NbO12", "space_group": "R-3m", "property": "orbital make-up of the electronic states", "method": {"name": "r²SCAN, with Löwdin's projections of the states", "program": "our DFT code", "known_error": "In our tests on 61 crystals, our DFT code and VASP agreed within 0.05 eV on a centre and 1 point on a share nine times in ten, but another choice of orbitals often changes a share by 10 to 60% of itself, and typically moves a centre by 0.1 eV, or by 0.3 for an early metal's d and 0.7 for a metal's p."}, "notes": ["Our DFT code projects the states on free atoms' orbitals, made orthogonal by Löwdin's method, and our own script averages over energy, so counts and shares are approximate.", "A shell's centre is the mean energy of the middle 80% of its filled states, over all its element's atoms, and its marks are the means around their 10% and 90% points. Its count includes its share of the bonds, so a formally empty shell has one too.", "What a shell has below the lowest energy that is counted, as in the 2s bands of N, O and F, is left out, so its count can be short.", "Energies are from the Fermi level, and states are counted down to −12 eV, or −17 for Ba 5p. A shell may have gaps between its marks, so its centre is a mean and needn't be a level. Weight in a distant band can pull a mark far out, and the centre too.", "Densities of states are of both spins, and are converged to about 5%, except beside narrow peaks and in dips. Those at the Fermi level are averaged over about 0.1 eV, so beside a steep edge they take in its tail.", "The rest of the states lies in shells that aren't named, such as most elements' outer s, or in no orbital, as between the atoms. Most metals' empty p shells aren't projected on, so their neighbours' counts and shares take in part of that weight.", "The empty d shell of Ba is projected on for the shares, and not for the counts.", "The d shell of Ba is wide enough to take in part of the neighbours' states, so its weight at the Fermi level can be too high.", "These states are calculated without spin–orbit coupling, which would split Ba 5p.", "The remaining notes are on the crystal's structure and ground state.", "Without a U, r²SCAN can turn an insulating oxide or halide with moments into a metal.", "r²SCAN can give a metal moments that are too large, or that the real one lacks, and can choose the wrong order."], "caution": "The crystal's structure or ground state is in some doubt; see the notes after the results.", "values": {"filled_shells": {"Ba 5p": {"electrons_per_atom": 5.9, "centre_eV": -12.54, "lower_mark_eV": -12.8, "upper_mark_eV": -11.6}, "Pd 4d": {"electrons_per_atom": 7.9, "centre_eV": -4.93, "lower_mark_eV": -7.1, "upper_mark_eV": -1.9}, "Nb 4d": {"electrons_per_atom": 2.6, "centre_eV": -5.4, "lower_mark_eV": -7.2, "upper_mark_eV": -3.3}, "O 2p": {"electrons_per_atom": 5.0, "centre_eV": -4.0, "lower_mark_eV": -6.7, "upper_mark_eV": -2.1}}, "states_at_the_fermi_level_per_eV_per_atom": 0.18, "mean_states_per_eV_per_atom_in_ranges_from_the_fermi_level": {"−1.5 to 0 eV": 0.045, "−0.3 to 0 eV": 0.16, "0 to 0.3 eV": 0.15, "0 to 1.5 eV": 0.37}, "shares_at_the_fermi_level_percent": {"Pd 4d": 43, "O 2p": 41, "Nb 4d": 5, "Ba 5d": 2, "the rest": 9}, "states_at_the_fermi_level_per_eV_per_atom_of_its_element": {"Ba 5d": 0.021, "Pd 4d": 0.51, "Nb 4d": 0.18, "O 2p": 0.12}}, "structure": {"cell": {"a": 5.772, "c": 29.357}, "sites": [["Ba", "6c", 0, 0, 0.2135], ["Ba", "6c", 0, 0, 0.3725], ["Pd", "3a", 0, 0, 0], ["Pd", "6c", 0, 0, 0.0903], ["Nb", "3b", 0, 0, 0.5], ["O", "18h", 0.1542, 0.8458, 0.956], ["O", "18h", 0.162, 0.838, 0.5385]], "relaxed_in": "r²SCAN", "starting_structure": "a guess, made by putting other elements into another crystal's structure, and relaxing or resizing it with learned potentials"}, "ground_state": {"method": "r²SCAN", "program": "our DFT code", "energy_above_hull_meV_per_atom": 25, "magnetic_order": "ferromagnetic", "kind_of_order_is_decided_in_this_method": false}, "notes_on_the_results": {"notes": ["Within 1.5 eV of the Fermi level the density of states, per eV and atom and averaged over about 0.1 eV, is highest (0.78) at +0.95 eV. It stays above half of that from +0.38 to +1.18 eV. Unaveraged, it is under 0.002, as in a gap or a very light band, from about −1.41 to −0.16 eV.", "The remaining notes are on the crystal's structure and ground state.", "The magnetic order is undecided, since the lowest states are too close to rank with confidence.", "The Pd ions lie on a symmetry axis and, by a rough count from the net moment, may have their d level partly filled, and no run started from a Jahn–Teller distortion that alternates from ion to ion. So r²SCAN could have missed a gap that needs such a distortion, or an order of the orbitals or charges.", "The ground state's Fermi level lies about 0.2 eV above a gap of about 1.3 eV, with 1 electron between them for every 20 atoms."]}, "run_times": {"this_property": ["Our DFT code, r²SCAN single point with density of states, 2 runs (20 atoms, 7×7×7 k-mesh, 13×13×13 k-mesh for the density of states, spin-polarised): 1.7 to 2.1 min each on 16 vCPUs (AMD EPYC).", "Of these, the runs added for the analysis of the shells (methods run: r²SCAN) used 27 vCPU-minutes.", "Of these, the runs added for the analysis of the Fermi level (methods run: r²SCAN) used 33 vCPU-minutes.", "A calculation may also rest on runs that weren't added for it."]}}